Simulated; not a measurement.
{"series": "The ideal strength of MAX-phase crystals in tension along [1 0 -1 0]", "what_changes": "the crystal", "about": "These values are gathered from the members' own records, and the series may have further members that aren't given here. A pair of members is compared in the methods that have both. The methods disagree on it if two put it in opposite orders, each by more than any stated margin, and it's otherwise too close to tell if one is within that margin. Signs are counted likewise. A percentage is null where the mean size is within the margin. Agreement between methods doesn't show that they're right.", "quantities": [{"quantity": "the peak stress, in GPa", "methods_and_checks": ["The ideal strength is the first peak of the true stress against the engineering strain, along a path that keeps the cell's periodicity and the symmetry that the load leaves. It is an upper bound for a crystal with no defects, and real ones usually fail far below it. Each functional followed its own path in VASP 6.6.1 (a patched build). On the cases calculated so far, the main method missed its check against published measurements, most of them taken from abstracts or at second hand: the limit in tension should be at least the strength of the best whiskers, nanowires and sheets, and was 2.4 times that at the median of 31 axes. But it was over 10% below in 5, mostly fcc metals along [1 1 0], whose measurements are themselves doubtful. Over all, the order was right in 84% of the pairs whose measurements differ by over 30%."], "members": [{"member": "MAX-phase Ti2AlC", "note": "In r²SCAN the path becomes unstable at about 14.2% strain and 27.9 GPa, which is 92% of its highest stress, by a soft phonon at q = (0.5, 0, 0). Beyond that the crystal would leave this path. It may fail there, or turn into a less symmetric form that carries more, which wasn't followed.", "r2SCAN": 30.3, "PBEsol": 30.6, "RPBE": 26.7}, {"member": "MAX-phase Ti2AlN", "r2SCAN": 25.8, "PBEsol": 26.2, "RPBE": 22.0}, {"member": "MAX-phase V2AlC", "r2SCAN": 31.6, "PBEsol": 32.2, "RPBE": 27.9}], "agreement": {"margin": 0.2, "all methods": {"on_each_member's_sign": {"agree": 3, "disagree": 0}, "on_each_pair's_order": {"agree": 3, "disagree": 0}}, "PBEsol against r2SCAN": {"on_each_member's_sign": {"agree": 3, "disagree": 0}, "on_each_pair's_order": {"agree": 3, "disagree": 0}, "mean_difference": 0.433, "mean_absolute_difference_as_percent_of_the_mean_size": 1.5, "mean_absolute_difference_in_changes_between_members_as_percent_of_their_mean_size": 5.2}, "RPBE against r2SCAN": {"on_each_member's_sign": {"agree": 3, "disagree": 0}, "on_each_pair's_order": {"agree": 3, "disagree": 0}, "mean_difference": -3.7, "mean_absolute_difference_as_percent_of_the_mean_size": 12.7, "mean_absolute_difference_in_changes_between_members_as_percent_of_their_mean_size": 3.4}}}, {"quantity": "the strain at the peak, in per cent", "methods_and_checks": ["The ideal strength is the first peak of the true stress against the engineering strain, along a path that keeps the cell's periodicity and the symmetry that the load leaves. It is an upper bound for a crystal with no defects, and real ones usually fail far below it. Each functional followed its own path in VASP 6.6.1 (a patched build). On the cases calculated so far, the main method missed its check against published measurements, most of them taken from abstracts or at second hand: the limit in tension should be at least the strength of the best whiskers, nanowires and sheets, and was 2.4 times that at the median of 31 axes. But it was over 10% below in 5, mostly fcc metals along [1 1 0], whose measurements are themselves doubtful. Over all, the order was right in 84% of the pairs whose measurements differ by over 30%."], "members": [{"member": "MAX-phase Ti2AlC", "note": "In r²SCAN the path becomes unstable at about 14.2% strain and 27.9 GPa, which is 92% of its highest stress, by a soft phonon at q = (0.5, 0, 0). Beyond that the crystal would leave this path. It may fail there, or turn into a less symmetric form that carries more, which wasn't followed.", "r2SCAN": 20.0, "PBEsol": 20.0, "RPBE": 20.0}, {"member": "MAX-phase Ti2AlN", "r2SCAN": 22.5, "PBEsol": 22.5, "RPBE": 25.0}, {"member": "MAX-phase V2AlC", "r2SCAN": 27.5, "PBEsol": 25.0, "RPBE": 25.0}], "agreement": {"margin": 2.0, "all methods": {"on_each_member's_sign": {"agree": 3, "disagree": 0}, "on_each_pair's_order": {"agree": 2, "disagree": 0, "too_close_to_tell": 1}}, "PBEsol against r2SCAN": {"on_each_member's_sign": {"agree": 3, "disagree": 0}, "on_each_pair's_order": {"agree": 3, "disagree": 0}, "mean_difference": -0.833, "mean_absolute_difference_as_percent_of_the_mean_size": 3.6, "mean_absolute_difference_in_changes_between_members_as_percent_of_their_mean_size": 33.3}, "RPBE against r2SCAN": {"on_each_member's_sign": {"agree": 3, "disagree": 0}, "on_each_pair's_order": {"agree": 2, "disagree": 0, "too_close_to_tell": 1}, "mean_difference": 0.0, "mean_absolute_difference_as_percent_of_the_mean_size": 7.1, "mean_absolute_difference_in_changes_between_members_as_percent_of_their_mean_size": 66.7}}}]}